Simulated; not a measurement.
{"series": "N replaced by 3 Cl, on bare NbN(100)", "what_changes": "the coverage", "about": "These values are gathered from the members' own records, and the series may have further members that aren't given here. A pair of members is compared in the methods that have both. The methods disagree on it if two put it in opposite orders, each by more than any stated margin, and it's otherwise too close to tell if one is within that margin. Signs are counted likewise. A percentage is null where the mean size is within the margin. Agreement between methods doesn't show that they're right.", "quantities": [{"quantity": "the mean energy of N(surface) + 3 HCl(g) → 3 Cl(surface) + NH₃(g), in eV", "methods_and_checks": ["r²SCAN+rVV10, on the lowest structures that a search on learned potentials and DFT's relaxations found. A mean or a change counts from the starting surface. RPBE and rev-vdW-DF2 are single points on the r²SCAN+rVV10 structures and lattice, and of those only rev-vdW-DF2 has dispersion. The cell keeps the untreated lattice, so a modified layer can be strained. Energies have no zero-point, thermal or spin–orbit terms, and none is a barrier. These values haven't been checked against measurements."], "members": [{"member": "1.3 per nm², or 1/8 for each (1×1) cell of the unreconstructed face", "note": "The added atoms lie on the surface, and break none of its back bonds.", "r²SCAN+rVV10": -4.3, "RPBE": -3.09, "rev-vdW-DF2": -3.51}, {"member": "2.6 per nm², or 1/4 for each (1×1) cell of the unreconstructed face", "note": "The added atoms lie on the surface, and break none of its back bonds. Its own record lists a doubt.", "r²SCAN+rVV10": -3.76, "RPBE": -2.34, "rev-vdW-DF2": -3.18}, {"member": "5.2 per nm², or 1/2 for each (1×1) cell of the unreconstructed face", "note": "Back bonds broken in the cell, besides those of the atoms that were exchanged: 4. Added atoms that lie beneath a neighbour: 0. Atoms other than H, N, O, S and halogens that lie over 1.2 Å from the starting places that they best match: 4 Nb (up to 3.5 Å; 4 lifted by over 1.5 Å, and at most 2.4). Its own record lists a doubt.", "r²SCAN+rVV10": -2.49, "RPBE": -1.12, "rev-vdW-DF2": -2.1}], "agreement": {"margin": 0.03, "all methods": {"on_each_member's_sign": {"agree": 3, "disagree": 0}, "on_each_pair's_order": {"agree": 3, "disagree": 0}}, "RPBE against r²SCAN+rVV10": {"on_each_member's_sign": {"agree": 3, "disagree": 0}, "on_each_pair's_order": {"agree": 3, "disagree": 0}, "mean_difference": 1.33, "mean_absolute_difference_as_percent_of_the_mean_size": 37.9, "mean_absolute_difference_in_changes_between_members_as_percent_of_their_mean_size": 11.6}, "rev-vdW-DF2 against r²SCAN+rVV10": {"on_each_member's_sign": {"agree": 3, "disagree": 0}, "on_each_pair's_order": {"agree": 3, "disagree": 0}, "mean_difference": 0.587, "mean_absolute_difference_as_percent_of_the_mean_size": 16.7, "mean_absolute_difference_in_changes_between_members_as_percent_of_their_mean_size": 22.1}}}, {"quantity": "the change of the work function, in eV", "methods_and_checks": [{"for": ["1.3 per nm², or 1/8 for each (1×1) cell of the unreconstructed face", "2.6 per nm², or 1/4 for each (1×1) cell of the unreconstructed face"], "about": "r²SCAN+rVV10, on the lowest structures that a search on learned potentials and DFT's relaxations found. A mean or a change counts from the starting surface. RPBE and rev-vdW-DF2 are single points on the r²SCAN+rVV10 structures and lattice, and of those only rev-vdW-DF2 has dispersion. The cell keeps the untreated lattice, so a modified layer can be strained. Energies have no zero-point, thermal or spin–orbit terms, and none is a barrier. These values haven't been checked against measurements."}, {"for": ["5.2 per nm², or 1/2 for each (1×1) cell of the unreconstructed face"], "about": "r²SCAN+rVV10, on the lowest structures that a search on learned potentials and DFT's relaxations found. A mean or a change counts from the starting surface. RPBE and rev-vdW-DF2 are single points on the r²SCAN+rVV10 structures and lattice, and of those only rev-vdW-DF2 has dispersion. The cell keeps the untreated lattice, so a modified layer can be strained. Energies have no zero-point, thermal or spin–orbit terms, and none is a barrier. These values haven't been checked against measurements. A rebuilt layer's shift of levels depends on the structure that its search ended in, which all the methods share. In 76 such layers a second search moved it by a mean 22% (0.24 eV) in r²SCAN+rVV10, and by up to 2 eV, with a change of sign. It moved 78 plain overlayers' shifts by a mean 4%, and seven of those by 0.05 to 0.5 eV."}], "members": [{"member": "1.3 per nm², or 1/8 for each (1×1) cell of the unreconstructed face", "r²SCAN+rVV10": 2.37, "RPBE": 2.34, "rev-vdW-DF2": 2.13}, {"member": "2.6 per nm², or 1/4 for each (1×1) cell of the unreconstructed face", "note": "Its own record lists a doubt.", "r²SCAN+rVV10": 2.79, "RPBE": 2.73, "rev-vdW-DF2": 2.45}, {"member": "5.2 per nm², or 1/2 for each (1×1) cell of the unreconstructed face", "note": "Its own record lists a doubt.", "r²SCAN+rVV10": 2.33, "RPBE": 2.27, "rev-vdW-DF2": 1.99}], "agreement": {"margin": 0.03, "all methods": {"on_each_member's_sign": {"agree": 3, "disagree": 0}, "on_each_pair's_order": {"agree": 3, "disagree": 0}}, "RPBE against r²SCAN+rVV10": {"on_each_member's_sign": {"agree": 3, "disagree": 0}, "on_each_pair's_order": {"agree": 3, "disagree": 0}, "mean_difference": -0.05, "mean_absolute_difference_as_percent_of_the_mean_size": 2.0, "mean_absolute_difference_in_changes_between_members_as_percent_of_their_mean_size": 6.5}, "rev-vdW-DF2 against r²SCAN+rVV10": {"on_each_member's_sign": {"agree": 3, "disagree": 0}, "on_each_pair's_order": {"agree": 3, "disagree": 0}, "mean_difference": -0.307, "mean_absolute_difference_as_percent_of_the_mean_size": 12.3, "mean_absolute_difference_in_changes_between_members_as_percent_of_their_mean_size": 21.7}}}, {"quantity": "the energy to take off NbCl(g), in eV", "methods_and_checks": ["r²SCAN+rVV10. Each value is one local removal from the lowest structure that a search found, with ligands from within 5 Å. What stays behind was only relaxed, so a value is an upper bound, and can jump by several eV between members with the atom that was within reach and how well its hole heals. All the methods share those structures, so their agreement doesn't make such a jump a trend in etching. None has been checked against a measurement. RPBE and rev-vdW-DF2 are single points on the r²SCAN+rVV10 structures and lattice, and of those only rev-vdW-DF2 has dispersion. The cell keeps the untreated lattice, so a modified layer can be strained. Energies have no zero-point, thermal or spin–orbit terms, and none is a barrier."], "members": [{"member": "1.3 per nm², or 1/8 for each (1×1) cell of the unreconstructed face", "note": "Bonds cut: 5 Nb–N. It had 1 of its 1 ligand already.", "r²SCAN+rVV10": 7.89, "RPBE": 6.51, "rev-vdW-DF2": 8.3}, {"member": "2.6 per nm², or 1/4 for each (1×1) cell of the unreconstructed face", "note": "Bonds cut: 5 Nb–N. It had 1 of its 1 ligand already. Its own record lists a doubt.", "r²SCAN+rVV10": 7.49, "RPBE": 5.95, "rev-vdW-DF2": 8.05}, {"member": "5.2 per nm², or 1/2 for each (1×1) cell of the unreconstructed face", "note": "Bonds cut: 1 Nb–N and 3 Nb–Cl. It had 1 of its 1 ligand already. Its own record lists a doubt.", "r²SCAN+rVV10": 5.08, "RPBE": 4.03, "rev-vdW-DF2": 5.6}], "agreement": {"margin": 0.03, "all methods": {"on_each_member's_sign": {"agree": 3, "disagree": 0}, "on_each_pair's_order": {"agree": 3, "disagree": 0}}, "RPBE against r²SCAN+rVV10": {"on_each_member's_sign": {"agree": 3, "disagree": 0}, "on_each_pair's_order": {"agree": 3, "disagree": 0}, "mean_difference": -1.32, "mean_absolute_difference_as_percent_of_the_mean_size": 19.4, "mean_absolute_difference_in_changes_between_members_as_percent_of_their_mean_size": 17.4}, "rev-vdW-DF2 against r²SCAN+rVV10": {"on_each_member's_sign": {"agree": 3, "disagree": 0}, "on_each_pair's_order": {"agree": 3, "disagree": 0}, "mean_difference": 0.497, "mean_absolute_difference_as_percent_of_the_mean_size": 7.3, "mean_absolute_difference_in_changes_between_members_as_percent_of_their_mean_size": 5.3}}}, {"quantity": "the energy to take off NbCl₅(g), in eV", "methods_and_checks": ["r²SCAN+rVV10. Each value is one local removal from the lowest structure that a search found, with ligands from within 5 Å. What stays behind was only relaxed, so a value is an upper bound, and can jump by several eV between members with the atom that was within reach and how well its hole heals. All the methods share those structures, so their agreement doesn't make such a jump a trend in etching. None has been checked against a measurement. RPBE and rev-vdW-DF2 are single points on the r²SCAN+rVV10 structures and lattice, and of those only rev-vdW-DF2 has dispersion. The cell keeps the untreated lattice, so a modified layer can be strained. Energies have no zero-point, thermal or spin–orbit terms, and none is a barrier."], "members": [{"member": "2.6 per nm², or 1/4 for each (1×1) cell of the unreconstructed face", "note": "Bonds cut: 5 Nb–N and 4 Nb–Cl. It had 1 of its 5 ligands, and took 4 from other atoms. Its own record lists a doubt.", "r²SCAN+rVV10": 4.96, "RPBE": 1.72, "rev-vdW-DF2": 4.73}, {"member": "5.2 per nm², or 1/2 for each (1×1) cell of the unreconstructed face", "note": "Bonds cut: 1 Nb–N and 8 Nb–Cl. It had 2 of its 5 ligands, but by the net change it left 1 of those behind, and took 4 from other atoms. Its own record lists a doubt.", "r²SCAN+rVV10": 4.44, "RPBE": 0.45, "rev-vdW-DF2": 4.11}], "agreement": {"margin": 0.03, "all methods": {"on_each_member's_sign": {"agree": 2, "disagree": 0}, "on_each_pair's_order": {"agree": 1, "disagree": 0}}, "RPBE against r²SCAN+rVV10": {"on_each_member's_sign": {"agree": 2, "disagree": 0}, "on_each_pair's_order": {"agree": 1, "disagree": 0}, "mean_difference": -3.62, "mean_absolute_difference_as_percent_of_the_mean_size": 76.9, "mean_absolute_difference_in_changes_between_members_as_percent_of_their_mean_size": 144.2}, "rev-vdW-DF2 against r²SCAN+rVV10": {"on_each_member's_sign": {"agree": 2, "disagree": 0}, "on_each_pair's_order": {"agree": 1, "disagree": 0}, "mean_difference": -0.28, "mean_absolute_difference_as_percent_of_the_mean_size": 6.0, "mean_absolute_difference_in_changes_between_members_as_percent_of_their_mean_size": 19.2}}}]}